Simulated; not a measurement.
{"series": "On NiCl₂(10-14) with one added NiCl₂ unit, one Ni atom takes one py after another", "what_changes": "their number", "about": "These values are gathered from the members' own records, and the series may have further members that aren't given here. A pair of members is compared in the methods that have both. The methods disagree on it if two put it in opposite orders, each by more than any stated margin, and it's otherwise too close to tell if one is within that margin. Signs are counted likewise. A percentage is null where the mean size is within the margin. Agreement between methods doesn't show that they're right.", "quantities": [{"quantity": "the energy to take up the last ligand, in eV", "methods_and_checks": ["A model of a step in thermal atomic layer etching. Materials and reagents are varied systematically, so this pair needn't be a known or workable etch. Each value is the energy of its equation's right side less the left, so a large positive one is a very unfavourable step. What isn't in square brackets is a gas. Each gas is the one written molecule, though some would condense or form dimers, as those of Al and Ga do strongly. Plane-wave PAW DFT, with no zero-point terms. Learned potentials proposed the structures, r²SCAN+rVV10 converged them, and any other method is a single point on those. RPBE has no dispersion term, so can put a state that dispersion binds, as it does a large adsorbed molecule, far too high. This sort of step hasn't been checked against measurements on surfaces. With two or more ligands on the atom, one search alone can miss a far lower form. "], "members": [{"member": "1", "note": "[surface] + pyridine → [Ni with 1 py]. It starts from a rebuilt surface, 0.07 eV below the prepared one in r²SCAN+rVV10, in which the Ni atom has moved 2.9 Å and has 4 Cl as neighbours. py is pyridine. HSE06-D3(BJ), RPBE and rev-vdW-DF2 are less sure here.", "r²SCAN+rVV10": -2.04, "HSE06-D3(BJ)": -2.07, "rev-vdW-DF2": -1.92, "RPBE": -1.01, "ωB97M-V": -2.07}, {"member": "2", "note": "[Ni with 1 py] + pyridine → [Ni with 2 py]. It starts from a rebuilt surface, 0.07 eV below the prepared one in r²SCAN+rVV10, in which the Ni atom has moved 2.9 Å and has 4 Cl as neighbours. With 2 py, a form with a ligand on a neighbouring atom may lie lower. With 2 py, the Ni atom has moved 5.3 Å from its place in the rebuilt surface. py is pyridine. HSE06-D3(BJ) and rev-vdW-DF2 are less sure here. Its own record lists a doubt.", "r²SCAN+rVV10": -1.12, "HSE06-D3(BJ)": -1.07, "rev-vdW-DF2": -0.99, "RPBE": -0.17, "ωB97M-V": -1.18}], "agreement": {"margin": 0.03, "all methods but RPBE": {"on_each_member's_sign": {"agree": 2, "disagree": 0}, "on_each_pair's_order": {"agree": 1, "disagree": 0}}, "all methods": {"on_each_member's_sign": {"agree": 2, "disagree": 0}, "on_each_pair's_order": {"agree": 1, "disagree": 0}}, "HSE06-D3(BJ) against r²SCAN+rVV10": {"on_each_member's_sign": {"agree": 2, "disagree": 0}, "on_each_pair's_order": {"agree": 1, "disagree": 0}, "mean_difference": 0.01, "mean_absolute_difference_as_percent_of_the_mean_size": 2.5, "mean_absolute_difference_in_changes_between_members_as_percent_of_their_mean_size": 8.7}, "rev-vdW-DF2 against r²SCAN+rVV10": {"on_each_member's_sign": {"agree": 2, "disagree": 0}, "on_each_pair's_order": {"agree": 1, "disagree": 0}, "mean_difference": 0.125, "mean_absolute_difference_as_percent_of_the_mean_size": 7.9, "mean_absolute_difference_in_changes_between_members_as_percent_of_their_mean_size": 1.1}, "ωB97M-V against r²SCAN+rVV10": {"on_each_member's_sign": {"agree": 2, "disagree": 0}, "on_each_pair's_order": {"agree": 1, "disagree": 0}, "mean_difference": -0.045, "mean_absolute_difference_as_percent_of_the_mean_size": 2.8, "mean_absolute_difference_in_changes_between_members_as_percent_of_their_mean_size": 3.3}, "RPBE against r²SCAN+rVV10": {"on_each_member's_sign": {"agree": 2, "disagree": 0}, "on_each_pair's_order": {"agree": 1, "disagree": 0}, "mean_difference": 0.99, "mean_absolute_difference_as_percent_of_the_mean_size": 62.7, "mean_absolute_difference_in_changes_between_members_as_percent_of_their_mean_size": 8.7}}}, {"quantity": "the energy for the atom to leave with its ligands, in eV", "methods_and_checks": ["A model of a step in thermal atomic layer etching. Materials and reagents are varied systematically, so this pair needn't be a known or workable etch. Each value is the energy of its equation's right side less the left, so a large positive one is a very unfavourable step. What isn't in square brackets is a gas. Each gas is the one written molecule, though some would condense or form dimers, as those of Al and Ga do strongly. Plane-wave PAW DFT, with no zero-point terms. Learned potentials proposed the structures, r²SCAN+rVV10 converged them, and any other method is a single point on those. RPBE has no dispersion term, so can put a state that dispersion binds, as it does a large adsorbed molecule, far too high. This sort of step hasn't been checked against measurements on surfaces. With two or more ligands on the atom, one search alone can miss a far lower form. "], "members": [{"member": "1", "note": "[Ni with 1 py] → [vacancy] + NiCl₂(py). It starts from a rebuilt surface, 0.07 eV below the prepared one in r²SCAN+rVV10, in which the Ni atom has moved 2.9 Å and has 4 Cl as neighbours. HSE06-D3(BJ) and rev-vdW-DF2 are less sure here.", "r²SCAN+rVV10": 2.11, "HSE06-D3(BJ)": 2.06, "rev-vdW-DF2": 1.76, "RPBE": 0.27, "ωB97M-V": 2.11}, {"member": "2", "note": "[Ni with 2 py] → [vacancy] + NiCl₂(py)₂. It starts from a rebuilt surface, 0.07 eV below the prepared one in r²SCAN+rVV10, in which the Ni atom has moved 2.9 Å and has 4 Cl as neighbours. With 2 py, a form with a ligand on a neighbouring atom may lie lower. With 2 py, the Ni atom has moved 5.3 Å from its place in the rebuilt surface. In r²SCAN+rVV10 another spin of NiCl₂(py)₂ lies within 0.3 eV, which the other methods didn't calculate and may prefer. rev-vdW-DF2 is less sure here. Its own record lists a doubt.", "r²SCAN+rVV10": 1.98, "HSE06-D3(BJ)": 1.94, "rev-vdW-DF2": 1.74, "RPBE": -0.15, "ωB97M-V": 2.09}], "agreement": {"margin": 0.03, "all methods but RPBE": {"on_each_member's_sign": {"agree": 2, "disagree": 0}, "on_each_pair's_order": {"agree": 0, "disagree": 0, "too_close_to_tell": 1}}, "all methods": {"on_each_member's_sign": {"agree": 1, "disagree": 1}, "on_each_pair's_order": {"agree": 0, "disagree": 0, "too_close_to_tell": 1}}, "HSE06-D3(BJ) against r²SCAN+rVV10": {"on_each_member's_sign": {"agree": 2, "disagree": 0}, "on_each_pair's_order": {"agree": 1, "disagree": 0}, "mean_difference": -0.045, "mean_absolute_difference_as_percent_of_the_mean_size": 2.2, "mean_absolute_difference_in_changes_between_members_as_percent_of_their_mean_size": 7.7}, "rev-vdW-DF2 against r²SCAN+rVV10": {"on_each_member's_sign": {"agree": 2, "disagree": 0}, "on_each_pair's_order": {"agree": 0, "disagree": 0, "too_close_to_tell": 1}, "mean_difference": -0.295, "mean_absolute_difference_as_percent_of_the_mean_size": 14.4, "mean_absolute_difference_in_changes_between_members_as_percent_of_their_mean_size": 84.6}, "ωB97M-V against r²SCAN+rVV10": {"on_each_member's_sign": {"agree": 2, "disagree": 0}, "on_each_pair's_order": {"agree": 0, "disagree": 0, "too_close_to_tell": 1}, "mean_difference": 0.055, "mean_absolute_difference_as_percent_of_the_mean_size": 2.7, "mean_absolute_difference_in_changes_between_members_as_percent_of_their_mean_size": 84.6}, "RPBE against r²SCAN+rVV10": {"on_each_member's_sign": {"agree": 1, "disagree": 1}, "on_each_pair's_order": {"agree": 1, "disagree": 0}, "mean_difference": -1.98, "mean_absolute_difference_as_percent_of_the_mean_size": 97.1, "mean_absolute_difference_in_changes_between_members_as_percent_of_their_mean_size": 223.1}}}, {"quantity": "the energy of the whole removal from this site, in eV", "methods_and_checks": ["A model of a step in thermal atomic layer etching. Materials and reagents are varied systematically, so this pair needn't be a known or workable etch. Each value is the energy of its equation's right side less the left, so a large positive one is a very unfavourable step. What isn't in square brackets is a gas. Each gas is the one written molecule, though some would condense or form dimers, as those of Al and Ga do strongly. Plane-wave PAW DFT, with no zero-point terms. Learned potentials proposed the structures, r²SCAN+rVV10 converged them, and any other method is a single point on those. RPBE has no dispersion term, so can put a state that dispersion binds, as it does a large adsorbed molecule, far too high. This sort of step hasn't been checked against measurements on surfaces. With two or more ligands on the atom, one search alone can miss a far lower form. "], "members": [{"member": "1", "note": "[surface] + pyridine → [vacancy] + NiCl₂(py). It starts from a rebuilt surface, 0.07 eV below the prepared one in r²SCAN+rVV10, in which the Ni atom has moved 2.9 Å and has 4 Cl as neighbours. RPBE and rev-vdW-DF2 are less sure here.", "r²SCAN+rVV10": 0.06, "HSE06-D3(BJ)": 0.0, "rev-vdW-DF2": -0.16, "ωB97M-V": 0.04}, {"member": "2", "note": "[surface] + 2 pyridine → [vacancy] + NiCl₂(py)₂. It starts from a rebuilt surface, 0.07 eV below the prepared one in r²SCAN+rVV10, in which the Ni atom has moved 2.9 Å and has 4 Cl as neighbours. In r²SCAN+rVV10 another spin of NiCl₂(py)₂ lies within 0.3 eV, which the other methods didn't calculate and may prefer. RPBE and rev-vdW-DF2 are less sure here. Its own record lists a doubt.", "r²SCAN+rVV10": -1.18, "HSE06-D3(BJ)": -1.2, "rev-vdW-DF2": -1.17, "RPBE": -1.34, "ωB97M-V": -1.17}]}, {"quantity": "the energy of the whole removal from the bulk crystal, in eV", "methods_and_checks": ["A model of a step in thermal atomic layer etching. Materials and reagents are varied systematically, so this pair needn't be a known or workable etch. Each value is the energy of its equation's right side less the left, so a large positive one is a very unfavourable step. What isn't in square brackets is a gas. Each gas is the one written molecule, though some would condense or form dimers, as those of Al and Ga do strongly. Plane-wave PAW DFT, with no zero-point terms. Learned potentials proposed the structures, r²SCAN+rVV10 converged them, and any other method is a single point on those. RPBE has no dispersion term, so can put a state that dispersion binds, as it does a large adsorbed molecule, far too high. This sort of step hasn't been checked against measurements on surfaces. With two or more ligands on the atom, one search alone can miss a far lower form. "], "members": [{"member": "1", "note": "[Ni's share of the crystal] + pyridine → NiCl₂(py).", "r²SCAN+rVV10": 1.14, "HSE06-D3(BJ)": 1.12, "rev-vdW-DF2": 0.84, "RPBE": 0.01, "ωB97M-V": 1.17}, {"member": "2", "note": "[Ni's share of the crystal] + 2 pyridine → NiCl₂(py)₂. In r²SCAN+rVV10 another spin of NiCl₂(py)₂ lies within 0.3 eV, which the other methods didn't calculate and may prefer. Its own record lists a doubt.", "r²SCAN+rVV10": -0.11, "HSE06-D3(BJ)": -0.08, "rev-vdW-DF2": -0.17, "RPBE": -0.58, "ωB97M-V": -0.04}], "agreement": {"margin": 0.03, "all methods but RPBE": {"on_each_member's_sign": {"agree": 2, "disagree": 0}, "on_each_pair's_order": {"agree": 1, "disagree": 0}}, "all methods": {"on_each_member's_sign": {"agree": 1, "disagree": 0, "too_close_to_tell": 1}, "on_each_pair's_order": {"agree": 1, "disagree": 0}}, "HSE06-D3(BJ) against r²SCAN+rVV10": {"on_each_member's_sign": {"agree": 2, "disagree": 0}, "on_each_pair's_order": {"agree": 1, "disagree": 0}, "mean_difference": 0.005, "mean_absolute_difference_as_percent_of_the_mean_size": 4.0, "mean_absolute_difference_in_changes_between_members_as_percent_of_their_mean_size": 4.0}, "rev-vdW-DF2 against r²SCAN+rVV10": {"on_each_member's_sign": {"agree": 2, "disagree": 0}, "on_each_pair's_order": {"agree": 1, "disagree": 0}, "mean_difference": -0.18, "mean_absolute_difference_as_percent_of_the_mean_size": 28.8, "mean_absolute_difference_in_changes_between_members_as_percent_of_their_mean_size": 19.2}, "ωB97M-V against r²SCAN+rVV10": {"on_each_member's_sign": {"agree": 2, "disagree": 0}, "on_each_pair's_order": {"agree": 1, "disagree": 0}, "mean_difference": 0.05, "mean_absolute_difference_as_percent_of_the_mean_size": 8.0, "mean_absolute_difference_in_changes_between_members_as_percent_of_their_mean_size": 3.2}, "RPBE against r²SCAN+rVV10": {"on_each_member's_sign": {"agree": 1, "disagree": 0, "too_close_to_tell": 1}, "on_each_pair's_order": {"agree": 1, "disagree": 0}, "mean_difference": -0.8, "mean_absolute_difference_as_percent_of_the_mean_size": 128.0, "mean_absolute_difference_in_changes_between_members_as_percent_of_their_mean_size": 52.8}}}]}